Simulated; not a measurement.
{"subject": "Diffusion of H along the coincidence interface of Ru(0001) with O-terminated α-quartz SiO2(0001)", "series": ["Solutes and the host's own atoms diffusing along the coincidence interface of Ru(0001) with O-terminated α-quartz SiO2(0001), in which the moving element changes", "Diffusion of H along interfaces of Ru (hcp), in which the liner or cap changes"], "method": "Plane-wave PAW r²SCAN, at a cutoff of 540 eV, with no spin–orbit coupling, zero-point energy, tunnelling or entropy. The periodic cell has 159 sites and one defect, 9.8 Å from its images. Its size is fixed, as are the atoms at its second interface, 14.3 Å away through the Ru and 11.1 Å on the other side. The perfect crystal's cell has 96 sites, and meshes that are about as dense. A learned potential proposed the defect's forms and the hops between them, some of several atoms at once, from 4.5 Å into the Ru, where heights are negative, to 1.0 Å beyond the interface. The guest wasn't tried on the sites of the SiO2 or inside that, where it may lie lower. An optimiser of ours then relaxed on r²SCAN's forces the forms that might be lowest, and the forms and saddles of the lowest routes, aiming at 0.03 eV/Å, on 6 k-points and with a Gaussian smearing of 0.25 eV. Those runs had no spin. Hops in which atoms pass from site to site in a ring round the cell were left out. Each relaxed hop was traced from end to end, in steps that move no atom by more than about 0.7 Å, so a short one may have no points but its ends and its top. No frequencies were calculated. Each energy is a single point on 31 k-points, with a search for lower electronic states, extrapolated from a smearing of 0.15 eV. There the program solves a few k-points and interpolates to the rest, and the search's trials take a coarser mesh. The other methods are such single points on r²SCAN's deciding structures, on 31 k-points, scaled to their own volume of Ru: PBEsol (510 eV, lengths × 0.9954) and RPBE (510 eV, lengths × 1.0116). Lengths, charges and moments are r²SCAN's. A route is a chain of hops that carries H on without end, at least partly along the named direction, and its migration barrier is its highest point over that defect's lowest form. Each activation energy counts from the lowest state in its own cell, so where the interface binds the mover it can have a higher one than the crystal and still carry more. An activation energy adds the cost of forming that defect from the lowest state of H in the same cell, with the host's atoms taken from or given to the perfect crystal. H was made to travel only as an interstitial.", "known_errors": "In random cases without a gap, a second search, twice as hard and on another potential, changed the easiest direction's value by 0.03 eV on average (2% of the mean value), and by over 0.1 eV in 4 of 32, and the other direction's by 0.02 eV on average (1% of the mean value), and by over 0.1 eV in 3 of 32. In tests, mostly of metals' grain boundaries, a new search in a cell of about twice the area changed the easiest direction's value by 0.15 eV on average (8% of the mean value), and by over 0.1 eV in 7 of 12, and the other direction's by 0.13 eV on average (6% of the mean value), and by over 0.1 eV in 3 of 11. One ordered boundary or interface at 0 K isn't a real one, which is more disordered and has many routes.", "lab_check": "This sort missed its lab check, of activation energies along wires' interfaces. Differences between liners or caps were off by 0.39 eV, or 128% of their measured size. Real liners and caps are often amorphous, and ours are crystals.", "clean_interface": {"method": "r²SCAN", "surface_cells_of_wire_and_partner": [13, 4], "angle_between_their_shortest_lattice_vectors_deg": 13.9, "wire_strain_percent": 0, "partner_principal_strains_percent": [-0.9, -0.9], "wire_thickness_A": 14.3, "partner_thickness_A": 11.2, "wire_atoms_in_a_full_layer": 13, "wire_atoms_added_at_the_interface": 0, "wires_outer_layers": [{"atoms": 13, "spacing_from_the_partners_first_layer_A": 1.63}], "pairs_across_the_interface": {"Ru-O": {"shortest_A": 1.97, "within_2.54_A": {"pairs_per_nm2": 19.4, "mean_A": 2.16}}, "Ru-Si": {"shortest_A": 2.73, "within_3.08_A": {"pairs_per_nm2": 4.9, "mean_A": 2.97}}}, "work_of_parting_one_layer_within_the_wire_J_m2": 5.56, "found_by": "learned potentials' searches over translations and the number of the wire's atoms, with the lowest forms relaxed in r²SCAN. The orientation and termination were chosen, and the interface was kept sharp."}, "doubts": ["Some of these results are doubtful; see the notes after them."], "in_the_perfect_crystal": [{"defect": "H on a site", "searched": {"PET-MAD": {"starts": 5, "forms": 1}, "r²SCAN": {"forms": 1}}, "forms": [{"form": "A", "H": {"neighbours_A": {"Ru": [1.92, 1.93, 1.98, 1.98, 2.4]}, "next_atom_beyond_those_A": 3.05, "Voronoi_volume_A3": 11.5, "from_the_nearest_Ru_site_A": 1.4, "Bader_charge_e": -0.18}, "over_the_lowest_form_eV": {"r²SCAN": 0.0}}], "lowest_form_over_the_lowest_state_of_H_here_eV": {"r²SCAN": 2.39, "PBEsol": 2.6, "RPBE": 2.27}}, {"defect": "H as an interstitial", "searched": {"PET-MAD": {"starts": 23, "forms": 2, "paths": 16}, "r²SCAN": {"forms": 1, "paths": 1}}, "forms": [{"form": "A", "H": {"neighbours_A": {"Ru": [1.93, 1.93, 1.93, 1.93, 1.93, 1.93]}, "next_atom_beyond_those_A": 3.31, "Voronoi_volume_A3": 7.2, "Bader_charge_e": -0.23}, "over_the_lowest_form_eV": {"r²SCAN": 0.0}}], "lowest_form_over_the_lowest_state_of_H_here_eV": {"r²SCAN": 0.0, "PBEsol": 0.0, "RPBE": 0.0}, "main_hops": [{"hop": 1, "between_forms": ["A", "A"], "atoms_that_move_A": [["H", 2.13]], "H_at_the_top": {"neighbours_A": {"Ru": [1.67, 1.67, 1.67]}, "next_atom_beyond_those_A": 2.65, "Voronoi_volume_A3": 8.2, "Bader_charge_e": -0.23}, "top_over_its_two_ends_eV": {"r²SCAN": [0.52, 0.52]}, "top_over_the_lowest_form_eV": {"r²SCAN": 0.52}}], "lowest_route_in_any_direction": {"hops_in_a_repeat": 2, "repeat_A": 4.26, "highest_hop": 1, "migration_barrier_eV": {"r²SCAN": 0.52, "PBEsol": 0.58, "RPBE": 0.49}}}], "at_the_interface": [{"defect": "H on a site", "searched": {"PET-MAD": {"starts": 42, "forms": 26}, "r²SCAN": {"forms": 1}}, "forms": [{"form": "A", "H": {"height_A": -1.84, "neighbours_A": {"Ru": [1.82, 1.83, 1.88]}, "next_atom_beyond_those_A": 2.7, "Voronoi_volume_A3": 10.9, "from_the_nearest_Ru_site_A": 1.09, "Bader_charge_e": -0.19}, "over_the_lowest_form_eV": {"r²SCAN": 0.0}}]}, {"defect": "H as an interstitial", "searched": {"PET-MAD": {"starts": 224, "forms": 99, "paths": 306}, "r²SCAN": {"forms": 9, "paths": 4, "further_tops_looked_at": 15}}, "forms": [{"form": "A", "H": {"height_A": 1.38, "neighbours_A": {"O": [1.04, 1.41]}, "next_atom_beyond_those_A": 2.39, "Voronoi_volume_A3": 10.7, "Bader_charge_e": 0.66}, "atoms_between_sites": ["H", "O", "O"], "host_atoms_well_off_their_sites": 2, "over_the_lowest_form_eV": {"r²SCAN": 0.0}}, {"form": "B", "H": {"height_A": 1.37, "neighbours_A": {"O": [1.1, 1.28]}, "next_atom_beyond_those_A": 2.35, "Voronoi_volume_A3": 9.8, "Bader_charge_e": 0.65}, "atoms_between_sites": ["H", "O", "O", "O", "O"], "host_atoms_well_off_their_sites": 4, "over_the_lowest_form_eV": {"r²SCAN": 0.06}}, {"form": "C", "H": {"height_A": -0.02, "neighbours_A": {"Ru": [1.82, 1.83, 1.89]}, "next_atom_beyond_those_A": 2.57, "Voronoi_volume_A3": 10.7, "Bader_charge_e": -0.23}, "atoms_between_sites": ["H", "O"], "over_the_lowest_form_eV": {"r²SCAN": 0.78}}, {"form": "D", "H": {"height_A": 0.05, "neighbours_A": {"Ru": [1.76, 1.83, 1.97]}, "next_atom_beyond_those_A": 2.5, "Voronoi_volume_A3": 10.6, "Bader_charge_e": -0.22}, "atoms_between_sites": ["H", "O", "O"], "host_atoms_well_off_their_sites": 1, "over_the_lowest_form_eV": {"r²SCAN": 0.87}}, {"form": "E", "H": {"height_A": -0.08, "neighbours_A": {"Ru": [1.77, 1.8, 1.81], "O": [2.19, 2.25]}, "next_atom_beyond_those_A": 2.77, "Voronoi_volume_A3": 10.1, "Bader_charge_e": -0.17}, "atoms_between_sites": ["H", "O", "O"], "host_atoms_well_off_their_sites": 1, "over_the_lowest_form_eV": {"r²SCAN": 1.23}}, {"form": "F", "H": {"height_A": -0.13, "neighbours_A": {"Ru": [1.72, 1.74, 1.87]}, "next_atom_beyond_those_A": 2.14, "Voronoi_volume_A3": 9.0, "Bader_charge_e": -0.19}, "atoms_between_sites": ["H", "O", "O"], "host_atoms_well_off_their_sites": 2, "over_the_lowest_form_eV": {"r²SCAN": 1.38}}], "lowest_form_over_the_lowest_state_of_H_here_eV": {"r²SCAN": 0.0, "PBEsol": 0.0, "RPBE": 0.0}, "main_hops": [{"hop": 1, "between_forms": ["E", "C"], "atoms_that_move_A": [["H", 2.66]], "H_at_the_top": {"height_A": 0.15, "neighbours_A": {"Ru": [1.66, 1.78], "O": [2.03]}, "next_atom_beyond_those_A": 2.52, "Voronoi_volume_A3": 10.3, "Bader_charge_e": -0.15}, "top_over_its_two_ends_eV": {"r²SCAN": [0.16, 0.61]}, "top_over_the_lowest_form_eV": {"r²SCAN": 1.39}}, {"hop": 2, "between_forms": ["E", "D"], "atoms_that_move_A": [["H", 2.61]], "H_at_the_top": {"height_A": 0.14, "neighbours_A": {"Ru": [1.68, 1.74]}, "next_atom_beyond_those_A": 2.03, "Voronoi_volume_A3": 10.9, "Bader_charge_e": -0.12}, "top_over_its_two_ends_eV": {"r²SCAN": [0.23, 0.59]}, "top_over_the_lowest_form_eV": {"r²SCAN": 1.46}}, {"hop": 3, "between_forms": ["F", "D"], "atoms_that_move_A": [["H", 2.59]], "H_at_the_top": {"height_A": 0.21, "neighbours_A": {"Ru": [1.64, 1.85, 2.2], "O": [1.9]}, "next_atom_beyond_those_A": 2.61, "Voronoi_volume_A3": 10.0, "Bader_charge_e": -0.13}, "top_over_its_two_ends_eV": {"r²SCAN": [0.21, 0.71]}, "top_over_the_lowest_form_eV": {"r²SCAN": 1.58}}, {"hop": 4, "between_forms": ["C", "F"], "atoms_that_move_A": [["H", 2.63]], "H_at_the_top": {"height_A": 0.13, "neighbours_A": {"Ru": [1.65, 1.77], "O": [1.85]}, "next_atom_beyond_those_A": 2.46, "Voronoi_volume_A3": 10.6, "Bader_charge_e": -0.1}, "top_over_its_two_ends_eV": {"r²SCAN": [0.85, 0.25]}, "top_over_the_lowest_form_eV": {"r²SCAN": 1.63}}], "lowest_route_along_[2-1-10]": {"hops_in_a_repeat": 4, "repeat_A": {"[2-1-10]": 6.76, "[01-10]": 7.03}, "highest_hop": 4, "migration_barrier_eV": {"r²SCAN": 1.63, "PBEsol": 1.47, "RPBE": 1.49}}, "lowest_route_along_[01-10]": {"hops_in_a_repeat": 4, "repeat_A": {"[2-1-10]": 6.76, "[01-10]": 7.03}, "highest_hop": 4, "migration_barrier_eV": {"r²SCAN": 1.63, "PBEsol": 1.47, "RPBE": 1.49}}}], "result": {"in the perfect crystal": {"carried_in_r²SCAN_by": "H as an interstitial", "activation_energy_eV": {"r²SCAN": 0.52, "PBEsol": 0.58, "RPBE": 0.49}}, "along [2-1-10]": {"carried_in_r²SCAN_by": "H as an interstitial", "activation_energy_eV": {"r²SCAN": 1.63, "PBEsol": 1.47, "RPBE": 1.49}}, "along [01-10]": {"carried_in_r²SCAN_by": "H as an interstitial", "activation_energy_eV": {"r²SCAN": 1.63, "PBEsol": 1.47, "RPBE": 1.49}}, "easiest_top_over_the_lowest_state_in_the_perfect_crystal_eV": {"r²SCAN": 0.3, "PBEsol": 0.25, "RPBE": 0.28}, "easiest_direction_less_the_perfect_crystal_eV": {"r²SCAN": 1.11, "PBEsol": 0.88, "RPBE": 1.0}, "with_the_segregation_energy_counted": {"about": "That difference plus the segregation energy is the change in the activation energy of the flux of H, while it's dilute and in equilibrium with the perfect crystal. A strongly bound one soon fills its sites, and then gains less.", "easiest_direction_less_the_perfect_crystal_eV": {"r²SCAN": -0.22, "PBEsol": -0.34, "RPBE": -0.21}, "agreement": "The methods agree on the sign. In r²SCAN, PBEsol and RPBE that flux has a lower activation energy along the interface. They span 0.13 eV, or 38% of the largest."}, "log10_rates": {"about": "The common logarithm of (kT/h) exp(−E/kT), per second, with that activation energy as E. The prefactor is assumed, and entropies and correlation are left out, so it may be off by a few powers of ten.", "at_100_C": {"easiest direction": {"r²SCAN": -9.1, "PBEsol": -7.0, "RPBE": -7.2, "spread": 2.1}, "perfect crystal": {"r²SCAN": 5.9, "PBEsol": 5.1, "RPBE": 6.3, "spread": 1.2}}, "at_400_C": {"easiest direction": {"r²SCAN": 0.9, "PBEsol": 2.1, "RPBE": 2.0, "spread": 1.2}, "perfect crystal": {"r²SCAN": 9.3, "PBEsol": 8.8, "RPBE": 9.5, "spread": 0.7}}}}, "structures": {"of": "H as an interstitial, at the interface, relaxed in r²SCAN", "cell_A": [[9.4652, 2.342, 0.0], [-6.7608, 7.0261, 0.0], [0.3336, -0.0335, 25.4261]], "interface_at_z_A": 12.71, "symbols": "Ru Ru Ru Ru Ru Ru Ru Ru Ru Ru Ru Ru Ru Si Si Si Si O O O O O O O O Ru Ru Ru Ru Ru Ru Ru Ru Ru Ru Ru Ru Ru Ru Ru Ru Ru Ru Ru Ru Ru Ru Ru Ru Ru Ru Ru Ru Ru Ru Ru Ru Ru Ru Ru Ru Ru Ru Ru Ru Ru Ru Ru Ru Ru Ru Ru Ru Ru Ru Ru Ru Ru Ru Ru Ru Ru Ru Ru Ru Ru Ru Ru Ru Ru Ru Ru Ru Ru Ru Ru Ru Ru Ru Ru Ru Ru Ru O O O O O O O O Si Si Si Si O O O O O O O O Si Si Si Si O O O O O O O O Si Si Si Si O O O O O O O O Si Si Si Si O O O O O O O O H", "lowest_form_A": [[-5.98, 7.07, 24.67], [-0.62, 2.4, 24.72], [-1.95, 4.68, 24.68], [-3.4, 7.06, 24.59], [2.08, 2.41, 24.73], [0.69, 4.68, 24.7], [-0.6, 7.06, 24.65], [4.86, 2.37, 24.68], [3.46, 4.68, 24.66], [2.1, 7.04, 24.68], [7.45, 2.32, 24.74], [6.18, 4.69, 24.66], [4.69, 7.06, 24.67], [6.59, 3.06, 21.91], [3.56, 6.03, 21.89], [2.09, 1.33, 21.9], [-1.09, 5.08, 21.99], [6.25, 1.89, 23.03], [3.45, 4.64, 22.68], [-4.71, 7.05, 22.89], [-0.81, 3.86, 23.06], [-1.66, 6.23, 23.01], [1.81, 2.61, 22.83], [3.22, 7.2, 22.99], [6.55, 4.45, 22.73], [8.53, 3.18, 1.3], [-2.31, 3.19, 1.3], [-3.66, 5.55, 1.26], [1.77, 0.84, 1.29], [0.41, 3.18, 1.32], [-0.96, 5.55, 1.28], [-2.29, 7.87, 1.28], [3.12, 3.19, 1.3], [1.76, 5.53, 1.28], [0.4, 7.87, 1.33], [5.81, 3.21, 1.32], [4.47, 5.53, 1.28], [3.09, 7.88, 1.31], [-6.35, 7.12, 3.44], [-0.94, 2.42, 3.44], [-2.3, 4.77, 3.42], [-3.64, 7.11, 3.42], [1.78, 2.42, 3.43], [0.42, 4.77, 3.42], [-0.94, 7.11, 3.44], [4.47, 2.42, 3.43], [3.12, 4.77, 3.43], [1.76, 7.1, 3.43], [7.18, 2.43, 3.44], [5.81, 4.78, 3.43], [4.47, 7.11, 3.42], [8.54, 3.22, 5.56], [-2.28, 3.22, 5.56], [-3.63, 5.56, 5.57], [1.78, 0.88, 5.57], [0.42, 3.22, 5.57], [-0.93, 5.56, 5.57], [-2.28, 7.9, 5.56], [3.13, 3.22, 5.56], [1.77, 5.56, 5.57], [0.42, 7.9, 5.56], [5.83, 3.22, 5.58], [4.48, 5.57, 5.56], [3.13, 7.9, 5.57], [0.45, 0.11, 7.7], [-0.92, 2.46, 7.71], [-2.27, 4.8, 7.71], [-3.62, 7.13, 7.71], [1.78, 2.45, 7.7], [0.42, 4.79, 7.7], [-0.93, 7.13, 7.72], [4.5, 2.46, 7.7], [3.14, 4.8, 7.71], [1.78, 7.14, 7.7], [7.19, 2.45, 7.69], [5.83, 4.79, 7.7], [4.49, 7.13, 7.71], [8.55, 3.24, 9.81], [-2.27, 3.23, 9.83], [-3.62, 5.58, 9.85], [1.82, 0.89, 9.85], [0.44, 3.22, 9.83], [-0.93, 5.6, 9.89], [-2.25, 7.92, 9.85], [3.14, 3.26, 9.82], [1.78, 5.58, 9.82], [0.41, 7.92, 9.83], [5.86, 3.23, 9.85], [4.49, 5.58, 9.86], [3.14, 7.91, 9.82], [-6.37, 7.12, 11.82], [-0.88, 2.45, 11.84], [-2.3, 4.72, 11.89], [-3.52, 7.13, 11.9], [1.86, 2.46, 11.87], [0.49, 4.75, 11.83], [-0.9, 7.14, 12.13], [4.46, 2.53, 11.83], [3.06, 4.82, 11.9], [1.72, 7.16, 11.84], [7.28, 2.49, 11.88], [5.87, 4.85, 11.89], [4.47, 7.2, 11.88], [-2.24, 7.3, 13.73], [1.58, 4.63, 13.61], [8.8, 2.25, 13.54], [-3.03, 3.52, 13.7], [0.53, 7.01, 13.65], [3.47, 2.64, 13.63], [-4.9, 5.35, 13.84], [-0.9, 2.46, 13.99], [0.97, 5.76, 14.62], [4.29, 1.64, 14.63], [-3.94, 4.43, 14.74], [-0.45, 1.03, 14.68], [5.64, 2.42, 15.11], [2.1, 6.33, 15.61], [1.05, 1.27, 15.17], [-2.87, 5.23, 15.66], [-0.25, 5.12, 15.48], [3.5, 1.29, 15.99], [4.69, 5.79, 15.7], [8.12, 2.93, 15.93], [6.63, 2.51, 16.39], [3.32, 5.84, 16.55], [1.97, 1.14, 16.49], [-1.51, 4.92, 16.46], [-0.1, 8.08, 17.06], [3.02, 4.34, 17.05], [-5.03, 6.74, 17.16], [-1.56, 3.39, 17.01], [-1.4, 5.9, 17.73], [1.6, 2.27, 17.6], [3.42, 6.8, 17.83], [6.28, 3.65, 17.5], [-0.77, 7.28, 18.29], [2.27, 3.58, 18.26], [-5.55, 5.88, 18.42], [-2.28, 2.49, 18.17], [4.82, 1.12, 18.96], [1.18, 4.54, 18.96], [2.66, 8.92, 19.14], [6.15, 5.72, 19.01], [0.39, 6.99, 19.37], [3.33, 3.21, 19.4], [-4.32, 5.72, 19.46], [-1.13, 1.92, 19.16], [1.16, 5.76, 20.05], [4.33, 2.16, 20.07], [-3.54, 4.49, 20.15], [-0.41, 0.81, 20.08], [5.55, 3.0, 20.69], [2.63, 6.15, 20.56], [0.97, 1.34, 20.72], [-2.1, 4.9, 20.76], [0.36, 5.38, 21.39], [3.56, 1.34, 21.23], [5.06, 6.3, 21.38], [8.06, 2.74, 21.29], [-1.83, 2.89, 14.1]], "top_of_the_easiest_route_A": [[-5.98, 7.07, 24.67], [-0.62, 2.4, 24.72], [-1.95, 4.68, 24.68], [-3.4, 7.06, 24.59], [2.08, 2.41, 24.73], [0.69, 4.68, 24.7], [-0.6, 7.06, 24.65], [4.86, 2.37, 24.68], [3.46, 4.68, 24.66], [2.1, 7.04, 24.68], [7.45, 2.32, 24.74], [6.18, 4.69, 24.66], [4.69, 7.06, 24.67], [6.59, 3.06, 21.91], [3.56, 6.03, 21.89], [2.09, 1.33, 21.9], [-1.09, 5.08, 21.99], [6.25, 1.89, 23.03], [3.45, 4.64, 22.68], [-4.71, 7.05, 22.89], [-0.81, 3.86, 23.06], [-1.66, 6.23, 23.01], [1.81, 2.61, 22.83], [3.22, 7.2, 22.99], [6.55, 4.45, 22.73], [8.53, 3.19, 1.3], [-2.31, 3.19, 1.3], [-3.66, 5.55, 1.26], [1.77, 0.84, 1.29], [0.41, 3.19, 1.32], [-0.96, 5.55, 1.28], [-2.3, 7.87, 1.27], [3.12, 3.19, 1.3], [1.76, 5.53, 1.28], [0.41, 7.87, 1.33], [5.81, 3.21, 1.32], [4.47, 5.54, 1.28], [3.09, 7.88, 1.31], [-6.35, 7.12, 3.44], [-0.94, 2.43, 3.44], [-2.3, 4.78, 3.41], [-3.64, 7.11, 3.43], [1.78, 2.43, 3.43], [0.42, 4.78, 3.42], [-0.94, 7.12, 3.44], [4.47, 2.43, 3.43], [3.12, 4.78, 3.44], [1.76, 7.11, 3.43], [7.18, 2.44, 3.44], [5.81, 4.78, 3.43], [4.47, 7.12, 3.43], [8.54, 3.23, 5.56], [-2.28, 3.24, 5.57], [-3.63, 5.58, 5.57], [1.78, 0.89, 5.57], [0.42, 3.23, 5.57], [-0.93, 5.57, 5.57], [-2.28, 7.91, 5.57], [3.13, 3.23, 5.57], [1.77, 5.57, 5.58], [0.42, 7.91, 5.57], [5.83, 3.23, 5.58], [4.48, 5.58, 5.57], [3.13, 7.91, 5.58], [0.44, 0.13, 7.71], [-0.92, 2.47, 7.71], [-2.27, 4.81, 7.72], [-3.62, 7.15, 7.71], [1.78, 2.46, 7.7], [0.42, 4.81, 7.71], [-0.92, 7.14, 7.71], [4.5, 2.47, 7.7], [3.14, 4.82, 7.71], [1.78, 7.16, 7.7], [7.19, 2.47, 7.69], [5.84, 4.81, 7.71], [4.49, 7.15, 7.72], [8.55, 3.27, 9.82], [-2.27, 3.25, 9.84], [-3.62, 5.6, 9.88], [1.82, 0.91, 9.85], [0.44, 3.24, 9.83], [-0.94, 5.63, 9.9], [-2.24, 7.95, 9.81], [3.14, 3.27, 9.81], [1.79, 5.6, 9.82], [0.42, 7.94, 9.84], [5.87, 3.24, 9.84], [4.49, 5.59, 9.86], [3.15, 7.93, 9.82], [-6.36, 7.14, 11.82], [-0.88, 2.48, 11.88], [-2.3, 4.71, 11.93], [-3.5, 7.24, 11.92], [1.85, 2.48, 11.87], [0.48, 4.78, 11.83], [-0.89, 7.16, 12.15], [4.46, 2.55, 11.83], [3.06, 4.83, 11.89], [1.73, 7.17, 11.84], [7.29, 2.5, 11.89], [5.87, 4.86, 11.9], [4.42, 7.16, 11.92], [-2.22, 7.35, 13.72], [1.6, 4.62, 13.59], [8.79, 2.22, 13.52], [-3.09, 3.46, 13.63], [0.56, 6.99, 13.65], [3.48, 2.66, 13.63], [-5.19, 4.98, 13.95], [-0.74, 2.46, 13.83], [0.98, 5.73, 14.62], [4.29, 1.68, 14.64], [-4.0, 4.24, 14.75], [-0.43, 1.08, 14.61], [5.64, 2.46, 15.11], [2.11, 6.26, 15.64], [1.08, 1.19, 15.16], [-2.92, 5.15, 15.57], [-0.27, 5.11, 15.42], [3.5, 1.29, 16.0], [4.73, 5.62, 15.82], [8.11, 3.01, 15.86], [6.66, 2.55, 16.37], [3.32, 5.76, 16.59], [1.97, 1.09, 16.49], [-1.55, 4.9, 16.39], [-0.06, 8.11, 17.04], [2.97, 4.28, 17.09], [-5.0, 6.68, 17.16], [-1.57, 3.41, 17.02], [-1.45, 5.95, 17.62], [1.57, 2.2, 17.61], [3.42, 6.76, 17.85], [6.31, 3.65, 17.51], [-0.76, 7.27, 18.23], [2.23, 3.51, 18.29], [-5.56, 5.85, 18.42], [-2.27, 2.5, 18.17], [4.86, 1.09, 18.97], [1.14, 4.46, 19.02], [2.66, 8.92, 19.12], [6.15, 5.71, 19.03], [0.41, 6.93, 19.29], [3.31, 3.15, 19.41], [-4.34, 5.71, 19.48], [-1.12, 1.94, 19.16], [1.16, 5.72, 20.04], [4.34, 2.12, 20.08], [-3.54, 4.48, 20.16], [-0.41, 0.81, 20.07], [5.54, 2.99, 20.7], [2.63, 6.13, 20.56], [0.97, 1.33, 20.72], [-2.09, 4.89, 20.76], [0.36, 5.41, 21.41], [3.57, 1.31, 21.24], [5.06, 6.29, 21.39], [8.06, 2.74, 21.28], [2.6, -0.99, 12.85]]}, "notes_on_the_results": {"doubts": ["For H as an interstitial, at the interface: the host can rebuild around it into a structure that is 0.14 eV lower in r²SCAN, at the relaxations' settings. That was set aside, so its forms here are only metastable, and a route through rebuilt ones might have a lower top.", "For H as an interstitial, at the interface: its lowest form also has O of the clean cell over 0.7 Å from any site, as when the guest pushes an atom aside or takes its place, or the other material flexes. Its routes don't pass that form, so its barriers assume equilibrium between the forms, and leaving it may take more.", "In its lowest form the silica has shifted across the cell. "]}, "run_times": ["search for forms and paths on the learned potential PET-MAD, 14 runs (96 to 160 atoms): 2 to 4,195 s each on 8 vCPUs (AMD EPYC, Intel Xeon).", "search for forms and paths on the learned potential PET-MAD (160 atoms): 9,435 s on 16 vCPUs (AMD EPYC).", "r²SCAN relaxations of forms, paths and saddles in the DFT code, 28 runs (159 to 160 atoms): 155 to 2,745 s each on 16 vCPUs (AMD EPYC, Intel Xeon).", "r²SCAN single point, with a search for lower electronic states, in the DFT code, 4 runs (96 to 159 atoms): 357 to 1,294 s each on 16 vCPUs (AMD EPYC, Intel Xeon, Intel Xeon Platinum 8375C, Intel Xeon Platinum 8488C).", "PBEsol stresses of the perfect crystal, for its lattice, in the DFT code (2 atoms): 13 s on 16 vCPUs (AMD EPYC).", "PBEsol single point, with a search for lower electronic states, in the DFT code (159 atoms): 361 s on 16 vCPUs (AMD EPYC).", "RPBE stresses of the perfect crystal, for its lattice, in the DFT code (2 atoms): 13 s on 16 vCPUs (AMD EPYC).", "RPBE single point, with a search for lower electronic states, in the DFT code (159 atoms): 1,150 s on 16 vCPUs (Intel Xeon).", "r²SCAN single point, with a search for lower electronic states, in the DFT code, 12 runs (96 to 160 atoms): 40 to 66 s each on one H100.", "PBEsol single point, with a search for lower electronic states, in the DFT code, 4 runs (160 atoms): 27 to 34 s each on one H100.", "RPBE single point, with a search for lower electronic states, in the DFT code, 4 runs (160 atoms): 27 to 42 s each on one H100.", "PBEsol single point, with a search for lower electronic states, in the DFT code (159 atoms): 32 s on one H200.", "RPBE single point, with a search for lower electronic states, in the DFT code (159 atoms): 28 s on one H200.", "r²SCAN relaxations of forms, paths and saddles in the DFT code, 3 runs (96 to 97 atoms): 385 to 561 s each on 8 vCPUs (AMD EPYC, Intel Xeon).", "PBEsol single point, with a search for lower electronic states, in the DFT code, 4 runs (96 to 97 atoms): 311 to 809 s each on 8 vCPUs (AMD EPYC, AMD EPYC 9755).", "RPBE single point, with a search for lower electronic states, in the DFT code, 4 runs (96 to 97 atoms): 413 to 736 s each on 8 vCPUs (AMD EPYC, AMD EPYC 9755)."]}